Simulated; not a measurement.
{"subject": "Diffusion of O as an interstitial along the Σ5 (310)[001] symmetric tilt boundary of RhAl (CsCl type)", "series": ["Interstitials diffusing along the Σ5 (310)[001] symmetric tilt boundary of RhAl (CsCl type), in which the moving element changes", "Diffusion of O as an interstitial along grain boundaries of RhAl (CsCl type), in which the boundary changes"], "method": "Plane-wave PAW r²SCAN in our DFT code, at a cutoff of 540 eV, with no spin–orbit coupling, zero-point energy, tunnelling or entropy. The periodic cell has 156 sites and one defect, 8.9 Å from its images. Its size is fixed, as are the atoms at its second boundary, 12.7 Å away. The perfect crystal's cell has 128 sites, and meshes that are about as dense. The perfect crystal's lowest form was also relaxed in r²SCAN in a cell of 432 sites. That changes its lowest energy by -0.13 eV in r²SCAN, and the segregation energies count from there. PBEsol and RPBE take r²SCAN's change. The perfect crystal's barriers are still the smaller cell's. A learned potential proposed the defect's forms and the hops between them, some of several atoms at once, within about 4.5 Å of the boundary. An optimiser of ours then relaxed on r²SCAN's forces the forms that might be lowest, and the forms and saddles of the lowest routes, aiming at 0.03 eV/Å, on 5 k-points and with a Gaussian smearing of 0.25 eV. Those runs had no spin. Hops in which atoms pass from site to site in a ring round the cell, or that take an antisite about half its width from the rest of the defect, were left out. Each relaxed hop was traced from end to end, in steps that move no atom by more than about 1 Å, so a short one may have no points but its ends and its top. No frequencies were calculated. Each energy is a single point on 27 k-points, with a search for lower electronic states, extrapolated from a smearing of 0.15 eV. There the program solves a few k-points and interpolates to the rest, and the search's trials take a coarser mesh. The other methods are such single points on r²SCAN's deciding structures, on 27 k-points, scaled to their own volume of RhAl: PBEsol (510 eV, lengths × 0.9977) and RPBE (510 eV, lengths × 1.0142). Lengths, charges and moments are r²SCAN's. A route is a chain of hops that carries O on without end, at least partly along the named direction, and its migration barrier is its highest point over that defect's lowest form. Each migration barrier counts from the lowest state in its own cell, so where the boundary binds the mover it can have a higher one than the crystal and still carry more.", "known_errors": "In random cases without a gap, a second search, twice as hard and on another potential, changed the easiest direction's value by 0.03 eV on average (2% of the mean value), and by over 0.1 eV in 4 of 32, and the other direction's by 0.02 eV on average (1% of the mean value), and by over 0.1 eV in 3 of 32. In tests, mostly of metals' grain boundaries, a new search in a cell of about twice the area changed the easiest direction's value by 0.15 eV on average (8% of the mean value), and by over 0.1 eV in 7 of 12, and the other direction's by 0.13 eV on average (6% of the mean value), and by over 0.1 eV in 3 of 11. One ordered boundary or interface at 0 K isn't a real one, which is more disordered and has many routes. ", "lab_check": "Too few measurements could be compared to pass or fail our migration barriers in conducting compounds. The mean error of r²SCAN was 1.56 eV for 3 loosely measured activation energies of guests in films of TiN (205% of their size, with all of ours too high). Such measurements disagree widely, and a film may have open gaps between its grains.", "clean_boundary": {"method": "r²SCAN", "crystal": "CsCl type", "sigma": 5, "disorientation_deg": 36.87, "energy_J_m2": 1.503, "excess_volume_A": 0.47, "work_of_separation_J_m2": 3.5, "roomiest_hole_radius_A": 2.24, "roomiest_hole_radius_in_the_bulk_A": 1.67, "repeat_in_coincidence_cells": 1, "found_by": "A search of 1,000 trials on interatomic potentials, ranked by the learned PET-MAD, varied the grains' slide, the boundary's number of atoms and its repeat, at the crystal's composition. r²SCAN relaxed the lowest candidates, and this is the lowest of those that ended soundly, or the simplest that ties with it."}, "in_the_perfect_crystal": [{"defect": "O as an interstitial", "searched": {"PET-MAD": {"starts": 19, "forms": 1, "paths": 6}, "r²SCAN": {"forms": 1, "paths": 1}}, "forms": [{"form": "A", "O": {"neighbours_A": {"Al": [1.72, 1.72]}, "next_atom_beyond_those_A": 2.31, "Voronoi_volume_A3": 9.2, "Bader_charge_e": -1.58}, "over_the_lowest_form_eV": {"r²SCAN": 0.0}}], "main_hops": [{"hop": 1, "between_forms": ["A", "A"], "atoms_that_move_A": [["O", 2.11]], "O_at_the_top": {"neighbours_A": {"Al": [1.8, 2.03, 2.03], "Rh": [1.99, 1.99]}, "next_atom_beyond_those_A": 2.6, "Voronoi_volume_A3": 8.6, "Bader_charge_e": -1.59}, "top_over_its_two_ends_eV": {"r²SCAN": [0.45, 0.45]}, "top_over_the_lowest_form_eV": {"r²SCAN": 0.45}}], "lowest_route_in_any_direction": {"hops_in_a_repeat": 2, "repeat_A": 2.98, "highest_hop": 1, "migration_barrier_eV": {"r²SCAN": 0.45, "PBEsol": 0.26, "RPBE": 0.38}}}], "at_the_boundary": [{"defect": "O as an interstitial", "searched": {"PET-MAD": {"starts": 117, "forms": 22, "paths": 112}, "r²SCAN": {"forms": 6, "paths": 6, "further_tops_looked_at": 5}}, "forms": [{"form": "A", "O": {"height_A": 0.16, "neighbours_A": {"Al": [1.79, 1.79, 1.85]}, "next_atom_beyond_those_A": 2.64, "Voronoi_volume_A3": 11.3}, "over_the_lowest_form_eV": {"r²SCAN": 0.0}}, {"form": "B", "O": {"height_A": 0.0, "neighbours_A": {"Al": [1.94, 1.94, 1.94, 1.94], "Rh": [2.27]}, "next_atom_beyond_those_A": 2.92, "Voronoi_volume_A3": 9.7}, "over_the_lowest_form_eV": {"r²SCAN": 0.64}}, {"form": "C", "O": {"height_A": 0.0, "neighbours_A": {"Al": [1.83, 1.84], "Rh": [2.23, 2.23]}, "next_atom_beyond_those_A": 2.83, "Voronoi_volume_A3": 10.6}, "over_the_lowest_form_eV": {"r²SCAN": 1.09}}, {"form": "D", "O": {"height_A": 1.2, "neighbours_A": {"Al": [1.79, 1.79], "Rh": [2.07, 2.08]}, "next_atom_beyond_those_A": 2.82, "Voronoi_volume_A3": 11.0}, "over_the_lowest_form_eV": {"r²SCAN": 1.2}}, {"form": "E", "O": {"height_A": 0.0, "neighbours_A": {"Al": [1.77], "Rh": [2.13, 2.13, 2.13, 2.13]}, "next_atom_beyond_those_A": 3.11, "Voronoi_volume_A3": 10.5}, "over_the_lowest_form_eV": {"r²SCAN": 2.21}}, {"form": "F", "O": {"height_A": 0.03, "neighbours_A": {"Al": [1.86, 1.87]}, "next_atom_beyond_those_A": 2.26, "Voronoi_volume_A3": 11.0}, "over_the_lowest_form_eV": {"r²SCAN": 2.46}}], "main_hops": [{"hop": 1, "between_forms": ["A", "B"], "atoms_that_move_A": [["O", 1.97]], "O_at_the_top": {"height_A": 0.16, "neighbours_A": {"Al": [1.8, 1.86]}, "next_atom_beyond_those_A": 2.28, "Voronoi_volume_A3": 10.4}, "top_over_its_two_ends_eV": {"r²SCAN": [1.12, 0.48]}, "top_over_the_lowest_form_eV": {"r²SCAN": 1.12}}, {"hop": 2, "between_forms": ["B", "D"], "atoms_that_move_A": [["O", 3.12]], "O_at_the_top": {"height_A": 1.44, "neighbours_A": {"Al": [1.83, 1.91, 2.19], "Rh": [2.06, 2.09]}, "next_atom_beyond_those_A": 2.55, "Voronoi_volume_A3": 9.1}, "top_over_its_two_ends_eV": {"r²SCAN": [1.69, 1.14]}, "top_over_the_lowest_form_eV": {"r²SCAN": 2.33}}, {"hop": 3, "between_forms": ["D", "F"], "atoms_that_move_A": [["O", 1.94]], "O_at_the_top": {"height_A": 0.08, "neighbours_A": {"Al": [1.88, 1.92]}, "next_atom_beyond_those_A": 2.21, "Voronoi_volume_A3": 11.0}, "top_over_its_two_ends_eV": {"r²SCAN": [1.26, 0.0]}, "top_over_the_lowest_form_eV": {"r²SCAN": 2.46}}, {"hop": 4, "between_forms": ["C", "E"], "atoms_that_move_A": [["O", 2.64]], "O_at_the_top": {"height_A": 0.0, "neighbours_A": {"Al": [1.72], "Rh": [1.98, 1.98]}, "next_atom_beyond_those_A": 2.58, "Voronoi_volume_A3": 10.8}, "top_over_its_two_ends_eV": {"r²SCAN": [1.71, 0.59]}, "top_over_the_lowest_form_eV": {"r²SCAN": 2.8}}, {"hop": 5, "between_forms": ["F", "E"], "atoms_that_move_A": [["O", 2.28]], "O_at_the_top": {"height_A": 0.46, "neighbours_A": {"Al": [1.93, 2.17], "Rh": [2.05, 2.05, 2.38, 2.38]}, "next_atom_beyond_those_A": 2.86, "Voronoi_volume_A3": 10.2}, "top_over_its_two_ends_eV": {"r²SCAN": [0.92, 1.17]}, "top_over_the_lowest_form_eV": {"r²SCAN": 3.38}}], "lowest_route_along_[001]": {"hops_in_a_repeat": 2, "repeat_A": {"[001]": 2.98, "[1-30]": 0.0}, "highest_hop": 1, "migration_barrier_eV": {"r²SCAN": 1.12, "PBEsol": 0.89, "RPBE": 0.95}}, "lowest_route_along_[1-30]": {"hops_in_a_repeat": 6, "repeat_A": {"[001]": 5.96, "[1-30]": 9.42}, "highest_hop": 5, "migration_barrier_eV": {"r²SCAN": 3.38, "PBEsol": 3.06, "RPBE": 3.09}}}], "result": {"in the perfect crystal": {"migration_barrier_eV": {"r²SCAN": 0.45, "PBEsol": 0.26, "RPBE": 0.38}}, "along [001]": {"migration_barrier_eV": {"r²SCAN": 1.12, "PBEsol": 0.89, "RPBE": 0.95}}, "along [1-30]": {"migration_barrier_eV": {"r²SCAN": 3.38, "PBEsol": 3.06, "RPBE": 3.09}}, "segregation_energy_eV_negative_if_bound": {"r²SCAN": -2.87, "PBEsol": -2.74, "RPBE": -2.57}, "easiest_top_over_the_lowest_state_in_the_perfect_crystal_eV": {"r²SCAN": -1.76, "PBEsol": -1.85, "RPBE": -1.61}, "easiest_direction_less_the_perfect_crystal_eV": {"r²SCAN": 0.67, "PBEsol": 0.63, "RPBE": 0.58}, "agreement": "The methods agree on the sign. In r²SCAN, PBEsol and RPBE the migration barrier is higher along the boundary. They span 0.09 eV, or 13% of the largest.", "with_the_segregation_energy_counted": {"about": "That difference plus the segregation energy is the change in the activation energy of the flux that this defect carries, while it's dilute and in equilibrium with the perfect crystal. A strongly bound one soon fills its sites, and then gains less. Another defect may carry more.", "easiest_direction_less_the_perfect_crystal_eV": {"r²SCAN": -2.21, "PBEsol": -2.11, "RPBE": -1.99}, "agreement": "The methods agree on the sign. In r²SCAN, PBEsol and RPBE that flux has a lower activation energy along the boundary. They span 0.22 eV, or 10% of the largest."}, "second_code": "On the same structures and the relaxations' k-points, r²SCAN gives the easiest route a migration barrier of 1.12 eV in our DFT code and 1.14 eV in VASP, 1% apart.", "log10_rates": {"about": "The common logarithm of (kT/h) exp(−E/kT), per second, with that migration barrier as E. The prefactor is assumed, and entropies and correlation are left out, so it may be off by a few powers of ten. It's for a defect that is already there.", "at_100_C": {"easiest direction": {"r²SCAN": -2.2, "PBEsol": 0.9, "RPBE": 0.1, "spread": 3.1}, "perfect crystal": {"r²SCAN": 6.8, "PBEsol": 9.4, "RPBE": 7.8, "spread": 2.6}}, "at_400_C": {"easiest direction": {"r²SCAN": 4.8, "PBEsol": 6.5, "RPBE": 6.0, "spread": 1.7}, "perfect crystal": {"r²SCAN": 9.8, "PBEsol": 11.2, "RPBE": 10.3, "spread": 1.4}}}}, "structures": {"of": "O as an interstitial, at the boundary, relaxed in r²SCAN", "cell_A": [[8.9356, 0.0, 0.0], [0.0, 9.419, 0.0], [0.0, 0.0, 25.4271]], "boundary_at_z_A": 12.71, "symbols": "Al Rh Rh Al Al Al Al Rh Al Rh Rh Al Al Al Al Rh Al Rh Rh Al Al Al Al Rh Rh Rh Al Al Rh Al Rh Rh Al Al Rh Rh Al Rh Al Al Rh Rh Al Al Rh Al Rh Rh Al Al Rh Rh Al Al Rh Al Rh Rh Al Al Rh Rh Al Rh Al Al Rh Rh Rh Rh Al Al Rh Al Rh Rh Al Al Rh Rh Al Rh Al Al Rh Rh Al Al Rh Al Rh Rh Al Al Rh Rh Al Al Rh Al Rh Rh Al Al Rh Rh Al Rh Al Al Rh Rh Rh Rh Al Al Rh Al Rh Rh Al Al Rh Rh Al Rh Al Al Rh Rh Al Al Rh Al Rh Rh Al Al Rh Rh Al Al Rh Al Rh Rh Al Al Rh Rh Al Rh Al Al Rh Rh O", "lowest_form_A": [[1.49, 8.92, 0.0], [0.0, 4.36, 0.0], [0.0, 1.32, 1.29], [1.49, 6.07, 1.3], [1.49, 3.24, 1.94], [1.49, 3.24, 23.49], [1.49, 6.07, 24.12], [0.0, 1.32, 24.13], [4.47, 8.92, 0.0], [2.98, 4.36, 0.0], [2.98, 1.32, 1.29], [4.47, 6.07, 1.3], [4.47, 3.24, 1.94], [4.47, 3.24, 23.49], [4.47, 6.07, 24.12], [2.98, 1.32, 24.13], [7.45, 8.92, 0.0], [5.96, 4.36, 0.0], [5.96, 1.32, 1.29], [7.45, 6.07, 1.3], [7.45, 3.24, 1.94], [7.45, 3.24, 23.49], [7.45, 6.07, 24.12], [5.96, 1.32, 24.13], [0.0, 7.96, 2.08], [0.0, 5.11, 3.06], [1.49, 0.45, 3.06], [1.49, 7.07, 3.96], [0.0, 2.36, 4.02], [1.49, 4.22, 4.95], [-0.0, 8.94, 4.95], [0.0, 6.13, 5.85], [1.49, 1.43, 5.87], [1.49, 8.01, 6.84], [0.0, 3.32, 6.85], [0.0, 0.49, 7.74], [1.49, 5.23, 7.76], [-0.0, 7.08, 8.69], [1.49, 2.38, 8.74], [1.49, 9.0, 9.65], [-0.0, 4.33, 9.65], [-0.08, 1.46, 10.53], [1.49, 6.22, 10.78], [1.49, 3.45, 11.39], [-0.02, 8.14, 11.42], [1.49, 0.32, 12.8], [-0.02, 5.13, 12.72], [-0.02, 8.07, 14.02], [1.49, 3.29, 13.97], [1.49, 6.16, 14.65], [-0.07, 1.41, 14.89], [0.01, 4.28, 15.76], [1.49, 8.95, 15.78], [1.49, 2.33, 16.68], [0.0, 7.04, 16.74], [1.49, 5.19, 17.66], [0.0, 0.45, 17.7], [0.0, 3.29, 18.58], [1.49, 7.98, 18.6], [1.49, 1.4, 19.56], [0.0, 6.1, 19.57], [0.0, 8.92, 20.49], [1.49, 4.19, 20.48], [0.0, 2.34, 21.41], [1.49, 7.05, 21.46], [1.49, 0.44, 22.38], [0.0, 5.1, 22.37], [0.0, 7.96, 23.35], [2.98, 7.96, 2.07], [2.98, 5.11, 3.06], [4.47, 0.45, 3.05], [4.47, 7.07, 3.96], [2.98, 2.36, 4.02], [4.47, 4.22, 4.94], [2.98, 8.94, 4.95], [2.98, 6.13, 5.85], [4.47, 1.43, 5.86], [4.46, 8.01, 6.83], [2.98, 3.32, 6.85], [2.97, 0.49, 7.74], [4.46, 5.23, 7.76], [2.98, 7.08, 8.69], [4.48, 2.37, 8.72], [4.49, 8.99, 9.64], [2.98, 4.34, 9.65], [3.06, 1.46, 10.53], [4.47, 6.19, 10.77], [4.48, 3.37, 11.4], [2.99, 8.14, 11.42], [4.51, 0.5, 12.73], [3.0, 5.13, 12.72], [3.0, 8.07, 14.02], [4.47, 3.32, 14.01], [4.47, 6.15, 14.68], [3.05, 1.41, 14.89], [2.97, 4.28, 15.76], [4.49, 8.94, 15.8], [4.48, 2.34, 16.71], [2.98, 7.04, 16.74], [4.46, 5.19, 17.66], [2.98, 0.45, 17.7], [2.98, 3.29, 18.58], [4.47, 7.98, 18.6], [4.47, 1.4, 19.56], [2.98, 6.1, 19.57], [2.98, 8.92, 20.49], [4.47, 4.19, 20.48], [2.98, 2.34, 21.41], [4.47, 7.05, 21.46], [4.47, 0.44, 22.38], [2.98, 5.1, 22.37], [2.98, 7.96, 23.35], [5.96, 7.96, 2.07], [5.96, 5.11, 3.06], [7.45, 0.45, 3.05], [7.45, 7.07, 3.96], [5.96, 2.36, 4.02], [7.45, 4.22, 4.94], [5.96, 8.94, 4.94], [5.96, 6.13, 5.85], [7.45, 1.43, 5.86], [7.45, 8.01, 6.83], [5.96, 3.32, 6.84], [5.96, 0.49, 7.73], [7.45, 5.23, 7.76], [5.96, 7.08, 8.68], [7.43, 2.37, 8.72], [7.43, 8.99, 9.64], [5.96, 4.34, 9.64], [5.96, 1.47, 10.64], [7.44, 6.19, 10.77], [7.43, 3.37, 11.41], [5.96, 8.1, 11.42], [7.41, 0.5, 12.73], [5.96, 5.08, 12.72], [5.96, 8.06, 14.02], [7.44, 3.32, 14.01], [7.44, 6.15, 14.68], [5.96, 1.43, 14.82], [5.96, 4.29, 15.78], [7.43, 8.94, 15.8], [7.44, 2.34, 16.71], [5.96, 7.04, 16.75], [7.46, 5.19, 17.66], [5.96, 0.46, 17.7], [5.96, 3.29, 18.58], [7.45, 7.98, 18.6], [7.45, 1.4, 19.56], [5.96, 6.1, 19.57], [5.96, 8.92, 20.48], [7.45, 4.19, 20.48], [5.96, 2.35, 21.41], [7.45, 7.05, 21.46], [7.45, 0.44, 22.38], [5.96, 5.1, 22.37], [5.96, 7.96, 23.35], [1.49, 2.1, 12.56]], "top_of_the_easiest_route_A": [[1.49, 8.92, 0.0], [0.0, 4.36, 0.0], [0.0, 1.32, 1.29], [1.49, 6.07, 1.3], [1.49, 3.24, 1.94], [1.49, 3.24, 23.49], [1.49, 6.07, 24.12], [0.0, 1.32, 24.13], [4.47, 8.92, 0.0], [2.98, 4.36, 0.0], [2.98, 1.32, 1.29], [4.47, 6.07, 1.3], [4.47, 3.24, 1.94], [4.47, 3.24, 23.49], [4.47, 6.07, 24.12], [2.98, 1.32, 24.13], [7.45, 8.92, 0.0], [5.96, 4.36, 0.0], [5.96, 1.32, 1.29], [7.45, 6.07, 1.3], [7.45, 3.24, 1.94], [7.45, 3.24, 23.49], [7.45, 6.07, 24.12], [5.96, 1.32, 24.13], [0.0, 7.96, 2.08], [0.0, 5.11, 3.05], [1.5, 0.45, 3.05], [1.5, 7.06, 3.96], [0.01, 2.35, 4.01], [1.5, 4.21, 4.94], [0.01, 8.94, 4.95], [0.02, 6.12, 5.85], [1.5, 1.42, 5.87], [1.51, 8.01, 6.83], [0.02, 3.31, 6.83], [0.02, 0.49, 7.75], [1.51, 5.22, 7.74], [0.02, 7.08, 8.68], [1.52, 2.37, 8.72], [1.52, 8.96, 9.65], [0.03, 4.31, 9.61], [0.03, 1.41, 10.54], [1.5, 6.19, 10.74], [1.59, 3.44, 11.36], [0.02, 8.11, 11.42], [1.52, 0.43, 12.73], [-0.02, 5.43, 12.74], [-0.02, 8.1, 14.02], [1.44, 3.36, 13.99], [1.47, 6.17, 14.69], [-0.07, 1.4, 14.88], [-0.03, 4.28, 15.79], [1.47, 8.96, 15.78], [1.46, 2.35, 16.68], [-0.02, 7.06, 16.75], [1.47, 5.2, 17.67], [-0.02, 0.47, 17.7], [-0.02, 3.3, 18.59], [1.47, 7.99, 18.6], [1.47, 1.41, 19.56], [-0.02, 6.11, 19.58], [-0.01, 8.93, 20.48], [1.48, 4.2, 20.48], [-0.01, 2.35, 21.41], [1.48, 7.06, 21.46], [1.48, 0.44, 22.38], [-0.01, 5.1, 22.37], [-0.0, 7.96, 23.36], [2.98, 7.96, 2.07], [2.98, 5.11, 3.05], [4.47, 0.45, 3.05], [4.48, 7.06, 3.96], [2.99, 2.36, 4.02], [4.48, 4.21, 4.94], [2.99, 8.94, 4.95], [3.0, 6.12, 5.85], [4.48, 1.42, 5.87], [4.49, 8.0, 6.83], [3.0, 3.31, 6.84], [3.0, 0.48, 7.75], [4.5, 5.22, 7.75], [3.0, 7.07, 8.68], [4.5, 2.36, 8.74], [4.5, 8.98, 9.65], [3.02, 4.32, 9.62], [3.02, 1.45, 10.62], [4.49, 6.17, 10.76], [4.49, 3.36, 11.41], [3.01, 8.09, 11.42], [4.45, 0.52, 12.71], [2.99, 5.14, 12.72], [2.97, 8.07, 14.01], [4.42, 3.34, 14.01], [4.45, 6.16, 14.68], [2.94, 1.44, 14.79], [2.94, 4.29, 15.77], [4.44, 8.96, 15.78], [4.44, 2.34, 16.68], [2.96, 7.05, 16.75], [4.44, 5.2, 17.67], [2.96, 0.47, 17.68], [2.96, 3.29, 18.58], [4.45, 7.99, 18.6], [4.45, 1.41, 19.56], [2.96, 6.11, 19.58], [2.97, 8.93, 20.48], [4.45, 4.2, 20.48], [2.97, 2.35, 21.41], [4.46, 7.06, 21.46], [4.46, 0.44, 22.38], [2.97, 5.1, 22.37], [2.97, 7.96, 23.35], [5.96, 7.96, 2.07], [5.96, 5.11, 3.06], [7.45, 0.45, 3.06], [7.46, 7.06, 3.96], [5.97, 2.36, 4.02], [7.46, 4.21, 4.94], [5.97, 8.94, 4.95], [5.97, 6.12, 5.85], [7.46, 1.42, 5.87], [7.46, 8.01, 6.83], [5.98, 3.31, 6.85], [5.98, 0.49, 7.75], [7.46, 5.22, 7.75], [5.98, 7.07, 8.69], [7.46, 2.37, 8.74], [7.46, 8.98, 9.66], [5.99, 4.31, 9.66], [6.01, 1.47, 10.66], [7.47, 6.18, 10.74], [7.54, 3.39, 11.42], [5.96, 8.08, 11.42], [7.39, 0.42, 12.74], [5.98, 5.05, 12.72], [5.92, 8.07, 14.01], [7.4, 3.37, 14.05], [7.42, 6.18, 14.7], [5.92, 1.45, 14.79], [5.92, 4.3, 15.79], [7.41, 8.95, 15.78], [7.42, 2.35, 16.7], [5.93, 7.06, 16.75], [7.42, 5.2, 17.67], [5.93, 0.47, 17.68], [5.94, 3.3, 18.58], [7.43, 7.99, 18.6], [7.43, 1.41, 19.56], [5.94, 6.1, 19.58], [5.94, 8.93, 20.48], [7.43, 4.2, 20.48], [5.94, 2.35, 21.41], [7.44, 7.06, 21.46], [7.44, 0.44, 22.38], [5.95, 5.1, 22.37], [5.95, 7.96, 23.35], [0.46, 2.7, 12.56]]}, "run_times": ["search for forms and paths on the learned potential PET-MAD (157 atoms): 1,012 s on 16 vCPUs (Intel Xeon).", "r²SCAN relaxations of forms, paths and saddles in our DFT code, 20 runs (129 to 157 atoms): 224 to 12,637 s each on 8 vCPUs (AMD EPYC, Intel Xeon).", "search for forms and paths on the learned potential PET-MAD, 9 runs (129 to 157 atoms): 2 to 1,449 s each on 8 vCPUs (AMD EPYC, Intel Xeon).", "r²SCAN single point, with a search for lower electronic states, in our DFT code, 14 runs (129 to 433 atoms): 37 to 172 s each on one H100.", "PBEsol stresses of the perfect crystal, for its lattice, in our DFT code (2 atoms): 10 s on 16 vCPUs (AMD EPYC).", "PBEsol single point, with a search for lower electronic states, in our DFT code, 5 runs (129 to 157 atoms): 21 to 33 s each on one H100.", "RPBE stresses of the perfect crystal, for its lattice, in our DFT code (2 atoms): 8 s on 16 vCPUs (AMD EPYC).", "RPBE single point, with a search for lower electronic states, in our DFT code, 5 runs (129 to 157 atoms): 22 to 37 s each on one H100.", "r²SCAN single point, with a search for lower electronic states, in our DFT code, 3 runs (129 to 156 atoms): 501 to 601 s each on 16 vCPUs (AMD EPYC, Intel Xeon, Intel Xeon 6975P-C).", "PBEsol single point, with a search for lower electronic states, in our DFT code, 2 runs (128 to 156 atoms): 127 to 407 s each on 16 vCPUs (AMD EPYC).", "RPBE single point, with a search for lower electronic states, in our DFT code, 2 runs (128 to 156 atoms): 123 to 386 s each on 16 vCPUs (AMD EPYC, Intel Xeon).", "r²SCAN single point, with a search for lower electronic states, in our DFT code (128 atoms): 35 s on one H200.", "r²SCAN relaxation in our DFT code (129 atoms): 144 s on 8 vCPUs (AMD EPYC).", "r²SCAN relaxation in our DFT code (433 atoms): 24 s on one H100."]}